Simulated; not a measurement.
{"property": "local vibrational modes of a defect", "host": "orthorhombic Si₂N₂O", "formula": "Si2N2O", "defect": "F on a site of O paired with a vacancy of Si", "symbol": "F_O–v_Si", "charge": "-3", "space_group_of_the_host": "Cmc2_1", "series": ["Local modes of F on a site of O paired with another defect, in orthorhombic Si₂N₂O", "Local modes of F_O–v_Si in orthorhombic Si₂N₂O, by charge", "Local modes of F_O–v_Si(-3) across hosts"], "method": "Every value is calculated by DFT, and not measured, in the plane-wave PAW program VASP 6.6.1, and is in the meta-GGA r²SCAN unless it's under another method's name. The cell has 80 sites, on the lattice of r²SCAN in our DFT code, with one mean-value k-point, a cutoff of 500 eV and the PAW files F_GW_new, N_GW_new, O_GW_new and Si. Its charge has a uniform background, and its forces no correction for that. Each run began with a rough one in PBEsol, from neutral atoms, whose mismatch in charge can set off a BRMIX warning there. The form and spin that it starts from were the lowest at this charge in HSE06, in a search of many sites, shapes and spins in our DFT code, on an earlier build, in which this charge is stable for some Fermi levels. That leaves out states whose carrier spreads into the host's bands. Such a search misses a lower form in about 4% of cases. r²SCAN relaxed that start, and moved the light atom (F#1) by ±0.02 Å along three axes. The other force constants began as the perfect supercell's in r²SCAN, with guessed springs for new bonds. Those that a local mode needs were then calculated, by further moves along it, until at least 95% of it lay along calculated moves. That analysis is by our own code. To compare methods, the screened hybrid HSE06 and the GGAs PBEsol and RPBE were each set to relax the defect in that cell, and to move one light atom there along its stiffest axis. All keep that one lattice. Each method's own would change its values. There is no dispersion term, spin–orbit coupling, temperature or zero-point expansion of the lattice.", "lab_check": "For modes of heavier atoms, r²SCAN passed a check against 45 measured lines in semiconductors, with none in an oxide. It found no mode for one. Its harmonic values of the rest were 2.0% off on average and 9% at worst, and its changes between defects in one host were 8% off, with the right sign in 269 of the 270 that were over 3%. HSE06 was about 2% off, and PBEsol and RPBE 3 to 4% too low. Over both H and heavier atoms, 45 isotope shifts were 4.6% off. Most of the measured lines were read in abstracts, reviews and tables, and no mode in a gap of the host's bands was among them.", "known_error": "In 95 defects in oxides, nitrides and other crystals with wide gaps, a cell of about twice this size changed local modes by 0.5% on average and 2.6% at most, but for one that relaxed otherwise. A 2×2×2 k-mesh changed those of about 120 defects by 0.2% on average and 3% at most. Harder PAW files at 950 eV changed 115 defects' modes by 0.5% on average and 7% at most. Moving every atom changed three defects' by at most 0.2%. A mode near a band's edge can count as local in one cell and not in another, and one can be missed if it's weakly localised, above all in a gap, or if it lies mostly on a displaced neighbour. Under 1,000 cm⁻¹ HSE06's values, which come from its forces, are now and then rough. ", "definitions": "A local mode here lies outside the perfect crystal's phonon bands (over 1% above their top, or in a gap and 2.5% clear of them), and has at least 30% of its kinetic energy on the light atoms and their neighbours. The defect's other atoms may have modes of their own, which are given apart, and only where they were calculated and lie over 2% above the bands. The point group is that of the atoms within about 3 Å of the defect, to 0.05 Å. Modes that it makes degenerate are given as one, at their mean, since the cell's shape and its k-points can split them, and can lower the point group too. Wavenumbers are harmonic unless they're called anharmonic, and are for each element's commonest isotope. Whether a mode shows in infrared absorption or Raman scattering isn't calculated. A light atom's force constants and own wavenumbers are with every other atom held, along its three principal axes, and aren't lines of a spectrum. Its quartiles are those of the wavenumbers among which its kinetic energy along that axis is shared once all atoms move. Inside the host's bands these are rough, since they rest mostly on the perfect crystal's force constants, and are no sharp lines. A small v is a vacancy.", "structure_in_r²SCAN": {"shape": "One F lies on a 2-fold site of O, with 1 Si at 1.58 Å. A 4-fold site of Si is empty, 1.81 Å from the F.", "point_group": "C1", "atoms_Å": {"F#1": "0.000 0.000 0.000", "Si#2": "1.483 -0.425 -0.323"}, "largest_force_left_eV/Å": 0.006}, "electrons_in_r²SCAN": {"net_spin_μB": 0, "least_gap_within_one_spin_at_the_k_point_eV": 4.59, "energies_of_other_net_spins_above_it_unrelaxed_eV": {"2 μB": 4.98}}, "top_of_the_host's_phonon_bands_in_r²SCAN": "1209 cm⁻¹, from the force constants of a perfect cell of 160 sites. Those lack the long-range field of the longest longitudinal optical waves, which may lie higher, or in a gap. Without that field a gap among the optical bands can also close, and a mode in it then isn't listed.", "local_modes": "In r²SCAN none was found about F#1, whose motion is shared among the host's own modes, or only weakly localised.", "light_atoms_in_r²SCAN": [{"atom": "F#1", "neighbours_Å": {"Si#2": 1.576}, "principal_axes": [{"axis": "-0.95 0.24 0.18", "force_constant_eV/Å²": 36.9, "own_wavenumber_cm⁻¹": 727, "quartiles_cm⁻¹": [270, 890, 920]}, {"axis": "0.29 0.87 0.40", "force_constant_eV/Å²": 3.78, "own_wavenumber_cm⁻¹": 233, "quartiles_cm⁻¹": [150, 180, 250]}, {"axis": "0.06 -0.43 0.90", "force_constant_eV/Å²": 2.71, "own_wavenumber_cm⁻¹": 197, "quartiles_cm⁻¹": [140, 150, 190]}]}], "own_wavenumber_of_F#1_along_its_stiffest_axis": {"by_method_cm⁻¹": {"r²SCAN": 727, "HSE06": 738, "PBEsol": 710, "RPBE": 696}, "methods'_range_as_%_of_their_mean": 5.8}, "bonds_by_method_Å": {"F#1–Si#2": {"r²SCAN": 1.576, "HSE06": 1.572, "PBEsol": 1.585, "RPBE": 1.595}}, "host_crystal": {"primitive_cell_Å": ["0.0000 0.0000 4.8559", "4.4423 2.7505 0.0000", "-4.4423 2.7505 0.0000"], "supercell_matrices": {"80 sites": [[0, 2, 0], [1, -1, -2], [-2, 1, 0]]}}, "run_times": ["r²SCAN relaxation, force constants and local modes, in VASP, in the small cell (79 atoms): 961 s on 16 vCPUs (AMD EPYC).", "HSE06 relaxation and displacements, in VASP, in the small cell (79 atoms): 1,263 s on 32 vCPUs (Intel Xeon).", "PBEsol relaxation and displacements, in VASP, in the small cell (79 atoms): 221 s on 16 vCPUs (AMD EPYC).", "RPBE relaxation and displacements, in VASP, in the small cell (79 atoms): 315 s on 16 vCPUs (AMD EPYC).", "r²SCAN single point at another spin, in VASP, in the small cell, begun again by direct minimisation as density mixing had failed (79 atoms): 1,242 s on 16 vCPUs (AMD EPYC)."]}